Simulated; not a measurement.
{"formula": "Y3AsO7", "space_group": "Cmcm", "property": "effective masses", "method": {"name": "r²SCAN without spin–orbit coupling or phonons, as the bare bands' conductivity masses, averaged over each edge's carriers at 300 K", "program": "The DFT code and BoltzTraP2 26.3.1", "known_error": "In our tests against HSE06 with spin–orbit coupling, r²SCAN's mean masses were 8% off for the electrons of 12 semiconductors and 13% off for the holes of nine, which were mostly too light."}, "notes": ["A carrier's mass is the harmonic mean over directions.", "The distance to the next band is the least at one k-point, among the states within 0.1 eV of the edge.", "Coordinates of k are in the reciprocal axes of the conventional cell.", "The remaining notes are on the crystal's structure and ground state.", "The gap in r²SCAN is typically 20 to 30% too narrow, by our tests."], "values": {"electron_mass_mₑ": 0.76, "electron_masses_by_direction_mₑ": {"along a": 0.71, "along b": 0.74, "along c": 0.82}, "electron_density_of_states_mass_mₑ": 0.73, "effective_density_of_conduction_states_at_300_K_per_cm3": 1.6e+19, "conduction_bottom_at": "Γ", "distance_to_the_next_conduction_band_eV": 1.48, "hole_mass_mₑ": 1.6, "hole_masses_by_direction_mₑ": {"along a": 0.84, "along c": 2.5, "along b": 3.0}, "hole_density_of_states_mass_mₑ": 1.8, "effective_density_of_valence_states_at_300_K_per_cm3": 5.9e+19, "valence_top_at": "zone-boundary point k = (0, 1, 0)", "distance_to_the_next_valence_band_eV": 0.29}, "structure": {"cell": {"a": 7.271, "b": 10.278, "c": 7.287}, "sites": [["Y", "4a", 0, 0, 0], ["Y", "8g", 0.2334, 0.2683, 0.25], ["As", "4b", 0, 0.5, 0], ["O", "4c", 0, 0.1363, 0.25], ["O", "4c", 0, 0.4428, 0.25], ["O", "4c", 0, 0.8704, 0.25], ["O", "16h", 0.183, 0.3795, 0.5289]], "relaxed_in": "r²SCAN", "starting_structure": "a guess, made by putting other elements into another crystal's structure, and relaxing or resizing it with learned potentials"}, "ground_state": {"method": "r²SCAN", "program": "dft", "energy_above_hull_meV_per_atom": 33, "magnetic_order": "none"}, "run_times": {"this_property": ["r²SCAN single point with band energies, 5 runs (22 atoms, 48 k-points): from 7 s (bands at 42 k-points) to 28 s (bands at 320 k-points) on 16 vCPUs (AMD EPYC), summing to 93 s.", "BoltzTraP2, band interpolation and Boltzmann transport (22 atoms, 5 bands, 470 irreducible k-points): 4 s on 4 vCPUs (AMD EPYC).", "Together these used 25 vCPU-minutes."]}}